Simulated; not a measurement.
{"formula": "Cs2Ge4O7", "space_group": "P-3m1", "property": "Bader charges", "method": {"name": "r²SCAN, with Bader's analysis of the density", "program": "our DFT code", "known_error": "In our tests on over 100 crystals, our DFT code's and VASP's mean charges of an element differed by 0.01 e in the median, and by about 0.3 e at most, in perchlorates, where our DFT code's match a calculation with all the electrons."}, "notes": ["Sites are numbered by element in the order of the structure's list, and are given only where an element's atoms differ by 0.05 e or more.", "A Bader charge is not an oxidation state: in a salt it's usually smaller, and in an alloy it also counts how the atoms share the space.", "Our own script averages the atoms' charges, and gives any maximum of the density on a bond between two like atoms of a non-metal or metalloid to those atoms.", "The remaining notes are on the crystal's structure and ground state.", "The gap in r²SCAN is typically 20 to 30% too narrow, by our tests."], "structure": {"cell": {"a": 5.615, "c": 8.933}, "sites": [["Cs", "2d", "1/3", "2/3", 0.401], ["Ge", "2c", 0, 0, 0.1937], ["Ge", "2d", "1/3", "2/3", 0.8597], ["O", "1a", 0, 0, 0], ["O", "6i", 0.1698, 0.8302, 0.7387]], "relaxed_in": "r²SCAN", "starting_structure": "a guess, made by putting other elements into another crystal's structure, and relaxing or resizing it with learned potentials"}, "values": {"mean_charges_e": {"Cs": 0.87, "Ge": 1.9, "O": -1.33}, "charges_of_unlike_sites_e": {"Ge1": 2.49, "Ge2": 1.31, "O1": -1.38, "O2": -1.33}, "mean_basin_volumes_Å3": {"Cs": 32.7, "Ge": 15.6, "O": 16.3}}, "ground_state": {"method": "r²SCAN", "program": "our DFT code", "energy_above_hull_meV_per_atom": 0, "magnetic_order": "none"}, "run_times": {"this_property": ["Our DFT code, r²SCAN single point with Bader charges (13 atoms, 240 k-points): 26 s on 4 vCPUs (Intel Xeon)."]}}